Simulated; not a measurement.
{"formula": "Sr5MnN5", "space_group": "C2/m", "property": "phonon spectrum", "method": {"name": "harmonic phonons by finite displacements in r²SCAN", "program": "The DFT code for the forces and phonopy 4.13 for the interpolation, with our own scripts for the force constants and sums"}, "notes": ["The force constants are from frozen waves at 6 distinct wavevectors, on a superlattice that is at least 14 Å across.", "The electrons are smeared by 0.15 eV, which weakens any anomaly that comes from the Fermi surface.", "The zone's boundary is listed only where a wave doubles the cell.", "The k-points can move a metal's low modes far: in our tests a denser mesh raised one by half in one metal, and made a large imaginary one real in another.", "The spectrum is that of this magnetic state, and weak moments that the real metal lacks could hide an instability.", "The dispersion's lines are in the reciprocal axes of the conventional cell, and run from Γ up to the wave that doubles the primitive cell. A point with * is interpolated, which is least sure for the lowest branches, and can make a real mode imaginary.", "r²SCAN can invent an imaginary mode in a magnetic metal: in our test it gave a stable ferromagnet (hcp Co) a large one, in two programs.", "A negative frequency is an imaginary one.", "Wavevectors q are in the reciprocal axes of the conventional cell.", "The remaining notes are on the crystal's structure and ground state.", "r²SCAN can choose the wrong magnetic order, or give one to a crystal that really has none."], "caution": "Some of these results are doubtful; see the notes after them.", "values": {"has_imaginary_modes": null, "most_imaginary_frequency_cm-1": null, "most_imaginary_at": null, "highest_frequency_cm-1": null, "optical_frequencies_at_gamma_cm-1": null, "frequencies_at_zone_boundary_cm-1": null, "dispersion_cm-1": null, "density_of_states": null, "mean_frequency_cm-1": null, "zero_point_energy_meV_per_atom": null, "vibrational_entropy_J_per_K_mol_atoms": null, "isochoric_heat_capacity_J_per_K_mol_atoms": null}, "structure": {"cell": {"a": 9.985, "b": 11.165, "c": 8.908, "beta": 110.56}, "sites": [["Sr", "4i", 0.0741, 0, 0.1986], ["Sr", "4i", 0.3354, 0, 0.0101], ["Sr", "4i", 0.3892, 0, 0.6135], ["Sr", "8j", 0.1733, 0.2685, 0.7584], ["Mn", "4g", 0, 0.2432, 0], ["N", "4i", 0.3432, 0, 0.3152], ["N", "8j", 0.0659, 0.3322, 0.169], ["N", "8j", 0.1326, 0.1487, 0.9868]], "relaxed_in": "r²SCAN", "starting_structure": "a guess, made by putting other elements into another crystal's structure, and relaxing or resizing it with learned potentials"}, "ground_state": {"method": "r²SCAN", "program": "dft", "energy_above_hull_meV_per_atom": 0, "magnetic_order": "antiferromagnetic"}, "notes_on_the_results": {"notes": ["Harmonic force constants are symmetric, but those from this crystal's frozen waves depart from that by up to 0.85 eV/Å², where under 0.01 is usual. So the waves' forces are unsound, perhaps because the electrons didn't keep one state as the atoms moved, and they don't show whether the crystal would distort. None of the spectrum's numbers counts as a value.", "The imaginary modes weren't calculated again with more k-points, although too few can make one where the bands are steep.", "There are imaginary modes at 4 of the 6 wavevectors that were calculated. The lowest calculated mode is 360i cm⁻¹ at q = (0, 0, 1/2). It has 68% of its kinetic energy on N and 29% on Sr. N moves furthest.", "The sums over the modes don't count as values, since they need every mode to be real. With every imaginary mode, which is 1.6% of all, taken as a real one of the same size, the sums over the zone give a mean frequency of 277 cm⁻¹, a zero-point energy of 51.5 meV per atom, and at 298 K an entropy of 26.4 and a heat capacity of 20.9 J/(K·mol of atoms). The lowest gap in the spectrum runs from 493 to 531 cm⁻¹.", "It's calculated as a metal, without LO–TO splitting, so if the real crystal has a gap, the top of each band of modes may be too low.", "The forces are those of its calculated antiferromagnetic order at 0 K.", "The remaining notes are on the crystal's structure and ground state.", "Calculated moments can open a gap as narrow as this crystal's in one that is really a metal, as r²SCAN's do in TaSe₂, though a real gap may also be wider."], "on_the_method": {"known_error": "This calculation's forces are unsound, so the errors that the method had in our tests don't apply to it."}}, "run_times": {"this_property": ["r²SCAN single point, 162 runs (spin-polarised): from 69 s (44 atoms, 48 k-points) to 21 min (88 atoms, 24 k-points) on 16 vCPUs, summing to 30 h.", "phonopy, phonon spectrum and thermal properties from given force constants (22 atoms): 3 s on 4 vCPUs (AMD EPYC).", "phonopy, phonon density of states from given force constants (22 atoms): 2 s on 4 vCPUs (AMD EPYC).", "phonopy, phonon dispersion from given force constants (22 atoms): 2 s on 4 vCPUs (AMD EPYC).", "Together these used 481 vCPU-hours."]}}